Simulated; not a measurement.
{"property": "how strain changes a point defect's energies", "host": "β-Ga2O3", "formula": "Ga2O3", "defect": "Mg on a site of Ga paired with Sn on a site of Ga", "symbol": "Mg_Ga–Sn_Ga", "method": "Plane-wave PAW DFT, in a supercell of 170 sites with one k-point away from Γ, Gaussian smearing of 0.01 eV and no symmetry, at 0 K and without vibrations, dispersion or spin–orbit coupling. Each charge starts from its own lowest site, structure and spin, which a search of many sites, rebonded shapes and random moves had found in r²SCAN and HSE06, without strain and with an older build. HSE06 relaxed the atoms to 0.005 eV/Å without strain, and to 0.01 at each strain of the series. DD-r²SCAN, r²SCAN and HSEsol each moved the atoms again, without strain. Each method has its own lattice and elastic constants, and its cutoff's middle is 510 eV in HSE06, 570 eV in DD-r²SCAN, 570 eV in r²SCAN and 570 eV in HSEsol. DD-r²SCAN is a dielectric-dependent global hybrid on r²SCAN, whose 26.5% of exact exchange is the inverse of r²SCAN's optical permittivity. G₀W₀ gives only the slope of the host's gap, on r²SCAN's orbitals and lattice and among 4×2×2 k-points, and warned that its gap or screening isn't converged. Each relaxed cell was searched for lower electronic states, with an open shell's net spin held. A strained one starts from the unstrained structure and magnetic order, so another form may come lower under strain. Dipoles come from the stress less the perfect supercell's, averaged over the defect's own symmetry. Charged formation energies have Kumagai and Oba's correction, with r²SCAN's static permittivity and its slope in the strain. Their dipoles take the band edge's own slope, in place of the program's estimated offset.", "known_error": "Against measurements, and as a share of their mean size, HSE06 missed the volumes of 12 dopants in Si, Ge, GaAs and diamond by 20% on average, the pressure shifts of 16 levels in Si, Ge, GaAs and InP by 19%, and the traceless dipoles of 6 defects in Si and diamond by 26%, with every clear sign right. Most of those levels' shifts are largely the band's own. No other host was checked, and so no oxide or nitride.", "definitions": "Strain and stress are positive in tension. The conventional cell's a lies along x and its b in the plane of x and y, and tensors are listed as xx, yy, zz, yz, xz and xy. The elastic dipole is minus the formation energy's slope in the strain, with the atoms' chemical potentials fixed. The relaxation volume is that energy's slope in the pressure, where 1 Å³ is 6.24 meV/GPa. It's the crystal's change of volume at a fixed number of sites. An atom's listed neighbours are only its nearest, and may leave out bonds that are over about a tenth longer. A charged defect's values depend on where its electrons go, and have the Fermi level tied to the valence band's top unless they name the conduction band. Where a strain splits either edge, dipoles and slopes take its mean, while the series takes the highest valence state and the lowest conduction one. Under biaxial strain the crystal is a film on the named plane with a free face, and under uniaxial stress a bar along the named direction with free sides, both by linear elasticity. The values hold only for the printed form and its copies under the host's symmetry. Any form on an unlike site or along an unlike bond wasn't strained, though it can lie close in energy and have slopes of the other sign.", "notes": ["All the methods share a supercell and k-point that needn't have the host's symmetry. Where an unpaired electron has nearly equal orbitals to choose from, that can pick one or turn the dipole.", "r²SCAN has no value for the charge +1, since its spin was shared out differently."], "host_crystal": {"space_group": "C2/m", "a_b_c_Å": {"HSE06": [12.279, 3.042, 5.808], "DD-r²SCAN": [12.163, 3.017, 5.77], "r²SCAN": [12.256, 3.04, 5.809], "HSEsol": [12.166, 3.019, 5.764]}, "β_in_HSE06_degrees": 103.8, "volume_per_atom_Å3": {"HSE06": 10.53, "DD-r²SCAN": 10.28, "r²SCAN": 10.51, "HSEsol": 10.28}, "bulk_modulus_GPa": {"HSE06": 181, "DD-r²SCAN": 197, "r²SCAN": 181, "HSEsol": 190}, "elastic_constants_in_HSE06_GPa": {"C11": 246, "C12": 127, "C13": 135, "C15": -19, "C22": 357, "C23": 81, "C25": 14, "C33": 358, "C35": 8, "C44": 52, "C46": 18, "C55": 76, "C66": 99}, "band_gap_eV": {"HSE06": 4.19, "DD-r²SCAN": 5.74, "r²SCAN": 3.02, "HSEsol": 4.31}, "gap_under_pressure_meV_per_GPa": {"HSE06": 46.3, "DD-r²SCAN": 44.7, "r²SCAN": 45.0, "HSEsol": 44.4, "G₀W₀": 53.8}, "dipole_to_add_per_unit_charge_for_the_conduction_band_in_HSE06_eV": [8.4, 7.8, 9.0, 0.0, -0.6, 0.0]}, "states": [{"charge": 1, "net_spin_μB": 1, "structure_in_HSE06": {"point_group_within_0.04_Å": "1", "in_words": "One Sn has 6 O at 1.99 to 2.11 Å, and lies on a site of Ga, which in the perfect crystal has 6 neighbours at a mean 2.00 Å. One Mg has 6 O at 1.99 to 2.12 Å, and lies on a site of Ga, which in the perfect crystal has 6 neighbours at a mean 2.00 Å. The largest moments, in μB, are 0.82 on O.", "nearest_atoms_Å": ["Sn 0.00 1.52 -0.04", "Mg 0.00 -1.52 0.04", "O -1.93 -1.54 -0.42", "O 0.39 0.00 -1.26", "O -1.99 1.52 -0.40", "O 0.34 3.12 -1.24", "O 1.95 -1.54 0.68", "O 1.97 1.54 0.63", "O -0.14 0.05 1.43", "O -0.14 -3.13 1.37", "O -0.16 3.07 1.38", "O 0.31 -3.13 -1.30"]}, "Bader_charges_and_volumes_in_HSE06": "Sn +2.61 e and 9.5 Å³; Mg +1.76 e and 4.5 Å³; the perfect host's Ga +2.01 e and 7.7 Å³; the perfect host's O -1.34 e and 12.4 Å³", "elastic_dipole_eV": {"HSE06": [10.0, 12.5, 11.9, -1.0, 2.1, -0.1], "DD-r²SCAN": [10.9, 13.7, 12.8, -1.0, 2.2, -0.1], "HSEsol": [10.1, 12.9, 12.1, -0.9, 2.1, 0.0]}, "relaxation_volume_Å3": {"HSE06": 10.0, "DD-r²SCAN": 10.0, "HSEsol": 9.7}, "relaxation_volume_with_the_Fermi_level_at_the_conduction_band_Å3": {"HSE06": 17.4, "DD-r²SCAN": 17.1, "HSEsol": 16.8}, "slopes_of_the_formation_energy": {"meV_per_%_of_biaxial_strain": {"(0 0 1)": {"HSE06": -155, "DD-r²SCAN": -168, "HSEsol": -156}}, "meV_per_%_of_strain_under_uniaxial_stress": {"[1 0 0]": {"HSE06": -32, "DD-r²SCAN": -36, "HSEsol": -31}}}}, {"charge": 0, "net_spin_μB": 0, "structure_in_HSE06": {"point_group_within_0.1_Å": "1", "in_words": "One Sn has 6 O at 1.98 to 2.11 Å, and lies on a site of Ga, which in the perfect crystal has 6 neighbours at a mean 2.00 Å. One Mg has 6 O at 2.00 to 2.19 Å, and lies on a site of Ga, which in the perfect crystal has 6 neighbours at a mean 2.00 Å.", "nearest_atoms_Å": ["Sn -0.01 1.55 0.00", "Mg 0.01 -1.55 0.00", "O 0.39 0.05 -1.24", "O -1.97 -1.47 -0.36", "O 0.40 -3.10 -1.20", "O -2.00 1.56 -0.36", "O 0.33 3.15 -1.20", "O 1.96 1.59 0.67", "O -0.14 0.08 1.46", "O 1.95 -1.47 0.75", "O -0.14 -3.08 1.44", "O -0.16 3.10 1.42"]}, "Bader_charges_and_volumes_in_HSE06": "Sn +2.61 e and 9.5 Å³; Mg +1.75 e and 4.5 Å³", "elastic_dipole_eV": {"HSE06": [9.3, 10.7, 9.8, -0.4, 0.8, -0.1], "DD-r²SCAN": [9.9, 11.6, 10.7, -0.4, 0.8, -0.1], "r²SCAN": [9.3, 10.9, 9.9, -0.4, 0.8, -0.1], "HSEsol": [9.5, 11.2, 10.3, -0.4, 0.7, -0.1]}, "relaxation_volume_Å3": {"HSE06": 8.8, "DD-r²SCAN": 8.6, "r²SCAN": 8.8, "HSEsol": 8.6}, "slopes_of_the_formation_energy": {"meV_per_%_of_biaxial_strain": {"(0 0 1)": {"HSE06": -142, "DD-r²SCAN": -149, "r²SCAN": -140, "HSEsol": -142}}, "meV_per_%_of_strain_under_uniaxial_stress": {"[1 0 0]": {"HSE06": -33, "DD-r²SCAN": -34, "r²SCAN": -31, "HSEsol": -32}}}}], "levels": [{"transition": "(+1/0)", "above_the_valence_band_eV": {"HSE06": 0.51, "DD-r²SCAN": 1.26, "HSEsol": 0.42}, "growth_of_its_distance_from_the_valence_band_meV_per_GPa": {"HSE06": -8, "DD-r²SCAN": -9, "HSEsol": -7}, "growth_of_its_distance_from_the_conduction_band_meV_per_GPa": {"HSE06": 54, "DD-r²SCAN": 53, "HSEsol": 51}}], "agreement_of_the_methods": "Each of the defect's volumes and slopes has 3 to 4 methods. Of the 9 that aren't close to zero, they agree on every sign, and their range is a median 5% of the largest size. They agree on the order of the charges' volumes.", "series_in_HSE06": {"hydrostatic_pressure": {"volume_change_%": [-1.5, 0.0, 1.5], "pressure_GPa": [2.8, 0.0, -2.63], "band_gap_eV": [4.316, 4.19, 4.065], "charge_+1": {"change_in_formation_energy_meV": [168, 0, -169], "the_same_at_the_conduction_band_meV": [294, 0, -294], "mean_distance_from_Sn_to_its_6_nearest_O_Å": [2.043, 2.05, 2.058], "mean_distance_from_Mg_to_its_6_nearest_O_Å": [2.053, 2.066, 2.079]}, "charge_0": {"change_in_formation_energy_meV": [149, 0, -148], "mean_distance_from_Sn_to_its_6_nearest_O_Å": [2.043, 2.05, 2.057], "mean_distance_from_Mg_to_its_6_nearest_O_Å": [2.061, 2.074, 2.087]}, "(+1/0)_above_the_valence_band_eV": [0.486, 0.506, 0.526]}, "biaxial_strain_on_(0 0 1)": {"strain_%": [-2.0, -1.0, 0.0, 1.0, 2.0], "stress_GPa": [-7.17, -3.62, 0.0, 3.62, 7.17], "volume_change_per_unit_strain": 1.39, "band_gap_eV": [4.386, 4.293, 4.19, 4.038, 3.861], "rise_of_the_valence_top_beyond_its_mean_slope_meV": [-2, -1, 0, 41, 98], "charge_+1": {"change_in_formation_energy_meV": [301, 152, 0, -115, -217], "the_same_at_the_conduction_band_meV": [497, 255, 0, -267, -546], "mean_distance_from_Sn_to_its_6_nearest_O_Å": [2.038, 2.044, 2.05, 2.057, 2.064], "mean_distance_from_Mg_to_its_6_nearest_O_Å": [2.042, 2.054, 2.066, 2.079, 2.092]}, "charge_0": {"change_in_formation_energy_meV": [272, 139, 0, -144, -291], "mean_distance_from_Sn_to_its_6_nearest_O_Å": [2.038, 2.044, 2.05, 2.057, 2.063], "mean_distance_from_Mg_to_its_6_nearest_O_Å": [2.049, 2.061, 2.074, 2.088, 2.102]}, "(+1/0)_above_the_valence_band_eV": [0.477, 0.493, 0.506, 0.476, 0.431]}, "uniaxial_stress_along_[1 0 0]": {"strain_%": [-1.0, 0.0, 1.0], "stress_GPa": [-1.6, 0.0, 1.59], "volume_change_per_unit_strain": 0.39, "band_gap_eV": [4.221, 4.19, 4.157], "charge_+1": {"change_in_formation_energy_meV": [31, 0, -28], "the_same_at_the_conduction_band_meV": [62, 0, -62], "mean_distance_from_Sn_to_its_6_nearest_O_Å": [2.049, 2.05, 2.052], "mean_distance_from_Mg_to_its_6_nearest_O_Å": [2.064, 2.066, 2.068]}, "charge_0": {"change_in_formation_energy_meV": [33, 0, -32], "mean_distance_from_Sn_to_its_6_nearest_O_Å": [2.049, 2.05, 2.052], "mean_distance_from_Mg_to_its_6_nearest_O_Å": [2.072, 2.074, 2.076]}, "(+1/0)_above_the_valence_band_eV": [0.507, 0.506, 0.502]}}, "run_times": ["HSE06 relaxation and search for lower states of the perfect supercell, in the DFT code (170 atoms): 29 s on one H200.", "HSE06 relaxation and search for lower states, in the DFT code, 2 runs (170 atoms): 36 to 37 s each on one H100.", "HSE06 relaxations and searches for lower states under strain of the perfect supercell, in the DFT code, 2 runs (170 atoms): 53 to 57 s each on one H200.", "HSE06 relaxations and searches for lower states under strain of the perfect supercell, in the DFT code (170 atoms): 91 s on one H100.", "HSE06 relaxations and searches for lower states under strain, in the DFT code, 2 runs (170 atoms): 240 to 281 s each on one H100.", "DD-r²SCAN relaxation and search for lower states of the perfect supercell, in the DFT code (170 atoms): 42 s on one H200.", "DD-r²SCAN relaxation and search for lower states, in the DFT code, 2 runs (170 atoms): 43 to 54 s each on one H100.", "r²SCAN relaxation and search for lower states of the perfect supercell, in the DFT code (170 atoms): 139 s on 8 vCPUs (AMD EPYC).", "r²SCAN relaxation and search for lower states, in the DFT code, 2 runs (170 atoms): 297 to 683 s each on 8 vCPUs (AMD EPYC 9755).", "HSEsol relaxation and search for lower states of the perfect supercell, in the DFT code (170 atoms): 41 s on one H100.", "HSEsol relaxation and search for lower states, in the DFT code, 2 runs (170 atoms): 44 to 48 s each on one H100."]}